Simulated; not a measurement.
{"series": "Paramagnetic defects on a site of Ga in zinc-blende GaP, at the charge -1", "what_changes": "what is there (a small v is a vacancy)", "about": "These values are gathered from the members' own records, and the series may have further members that aren't given here. A pair of members is compared in the methods that have both. The methods disagree on it if two put it in opposite orders, each by more than any stated margin, and it's otherwise too close to tell if one is within that margin. Signs are counted likewise. A percentage is null where the mean size is within the margin. Agreement between methods doesn't show that they're right.", "quantities": [{"quantity": "the principal hyperfine coupling of ⁶⁹Ga, for the shell and along the axis where it's largest in HSE06, in MHz", "methods_and_checks": ["These are calculated by DFT in VASP, in HSE06, a dielectric-dependent PBE0, r²SCAN and PBEsol, all at HSE06's static structure, with no spin–orbit coupling. Even in the hybrids, a small isotropic part can be off by tens of per cent or more for that reason, as each record's tests on radicals show. Each cell has one k-point. For the same spin density a coupling goes as 1/S. Against measured couplings, HSE06's median error in size was 7% for nuclei other than transition-metal guests' own, which passed our check, and 39% for those, which missed it: d³ and d⁵ ions were too small, and the d⁷ and d⁸ ions of Co, Ni and Cu too large."], "members": [{"member": "Ag_Ga, S = 1/2", "note": "In PBEsol this coupling differs between the one k-point and a mesh by 25% of the larger.", "HSE06": -40.7, "DD-PBE0": -33.7, "r²SCAN": -36.3, "PBEsol": -25.5}, {"member": "As_Ga, S = 1/2", "note": "its own record has a further note. Another structure, with the spin shared otherwise, is about as low in HSE06. In PBEsol this coupling differs between the one k-point and a mesh by 10% of the larger.", "HSE06": 29.5, "DD-PBE0": 33.9, "r²SCAN": 33.1, "PBEsol": 41.7}, {"member": "Au_Ga, S = 1/2", "note": "In PBEsol this coupling differs between the one k-point and a mesh by 12% of the larger."}, {"member": "Co_Ga, S = 3/2", "HSE06": 10.3, "DD-PBE0": 11.8, "r²SCAN": 10.4, "PBEsol": 12.9}, {"member": "Cr_Ga, S = 2", "note": "In PBEsol this coupling differs between the one k-point and a mesh by 14% of the larger.", "HSE06": 32.2, "DD-PBE0": 37.8, "r²SCAN": 41.4, "PBEsol": 44.5}, {"member": "Cu_Ga, S = 1/2", "note": "the PAW file's error in its metal's a is large. In PBEsol this coupling differs between the one k-point and a mesh by 22% of the larger.", "HSE06": 37.5, "DD-PBE0": 35.3, "r²SCAN": 36.5, "PBEsol": 36.3}, {"member": "Hf_Ga, S = 1", "note": "averaged over more symmetry than its spin has in this cell", "HSE06": 142.0, "DD-PBE0": 144.0, "r²SCAN": 145.0, "PBEsol": 135.0}, {"member": "Ir_Ga, S = 3/2", "note": "another state is close; the PAW file's error in its metal's a is large", "HSE06": 44.0, "DD-PBE0": 46.5, "r²SCAN": 46.9, "PBEsol": 48.2}, {"member": "Li_Ga, S = 1/2", "note": "In PBEsol this coupling differs between the one k-point and a mesh by 15% of the larger.", "HSE06": -57.9, "DD-PBE0": -43.5, "r²SCAN": -43.7, "PBEsol": -26.4}, {"member": "Mn_Ga, S = 5/2", "HSE06": 13.4, "DD-PBE0": 15.7, "r²SCAN": 16.2, "PBEsol": 18.5}, {"member": "Nb_Ga, S = 1/2", "note": "another state is close; the PAW file's error in its metal's a is large", "HSE06": 183.0, "DD-PBE0": 197.0, "r²SCAN": 197.0, "PBEsol": 211.0}, {"member": "Ni_Ga, S = 1", "note": "the PAW file's error in its metal's a is large", "HSE06": 23.9, "DD-PBE0": 24.5, "r²SCAN": 26.4, "PBEsol": 25.0}, {"member": "Os_Ga, S = 1", "note": "another state is close; the PAW file's error in its metal's a is large", "HSE06": 94.7, "DD-PBE0": 98.2, "r²SCAN": 101.0, "PBEsol": 98.0}, {"member": "P_Ga, S = 1/2", "note": "In PBEsol this coupling differs between the one k-point and a mesh by 18% of the larger.", "HSE06": 46.9, "DD-PBE0": 52.4, "r²SCAN": 50.6, "PBEsol": 63.0}, {"member": "Pd_Ga, S = 1", "note": "another state is close; averaged over more symmetry than its spin has in this cell; its own record has a further note. The energy changes little in HSE06 as the spin is shared otherwise among its atoms, so a real centre may share it otherwise, or show an average.", "HSE06": 34.7, "DD-PBE0": 35.9, "r²SCAN": 35.8, "PBEsol": 36.9}, {"member": "Re_Ga, S = 1/2", "note": "In PBEsol this coupling differs between the one k-point and a mesh by 12% of the larger.", "HSE06": 310.0, "DD-PBE0": 317.0, "r²SCAN": 319.0, "PBEsol": 310.0}, {"member": "Rh_Ga, S = 3/2", "HSE06": 28.8, "DD-PBE0": 32.1, "r²SCAN": 30.8, "PBEsol": 35.2}, {"member": "Ru_Ga, S = 1", "note": "another state is close", "HSE06": 71.1, "DD-PBE0": 76.3, "r²SCAN": 76.5, "PBEsol": 79.3}, {"member": "Sb_Ga, S = 1/2", "note": "In PBEsol this coupling differs between the one k-point and a mesh by 13% of the larger.", "HSE06": 36.9, "DD-PBE0": 43.3, "r²SCAN": 45.0, "PBEsol": 56.2}, {"member": "Ta_Ga, S = 1/2", "note": "another state is close; the PAW file's error in its metal's a is large", "HSE06": 226.0, "DD-PBE0": 239.0, "r²SCAN": 232.0, "PBEsol": 247.0}, {"member": "Tc_Ga, S = 1/2", "note": "In PBEsol this coupling differs between the one k-point and a mesh by 11% of the larger.", "HSE06": 257.0, "DD-PBE0": 270.0, "r²SCAN": 273.0, "PBEsol": 273.0}, {"member": "Ti_Ga, S = 1", "note": "the PAW file's error in its metal's a is large", "HSE06": 62.8, "DD-PBE0": 76.7, "r²SCAN": 81.6, "PBEsol": 91.0}, {"member": "V_Ga, S = 3/2", "HSE06": 68.1, "DD-PBE0": 82.1, "r²SCAN": 85.2, "PBEsol": 94.7}, {"member": "Zr_Ga, S = 1", "note": "a small coupling of Zr is rough; the PAW file's error in its metal's a is large", "HSE06": 118.0, "DD-PBE0": 124.0, "r²SCAN": 126.0, "PBEsol": 123.0}, {"member": "v_Ga, S = 1", "note": "averaged over more symmetry than its spin has in this cell; its own record has a further note. The energy changes little in HSE06 as the spin is shared otherwise among its atoms, so a real centre may share it otherwise, or show an average. In PBEsol this coupling differs between the one k-point and a mesh by 17% of the larger.", "HSE06": -24.9, "DD-PBE0": -20.5, "r²SCAN": -21.1, "PBEsol": -13.6}]}, {"quantity": "the principal hyperfine coupling of ³¹P, for the shell and along the axis where it's largest in HSE06, in MHz", "methods_and_checks": ["These are calculated by DFT in VASP, in HSE06, a dielectric-dependent PBE0, r²SCAN and PBEsol, all at HSE06's static structure, with no spin–orbit coupling. Even in the hybrids, a small isotropic part can be off by tens of per cent or more for that reason, as each record's tests on radicals show. Each cell has one k-point. For the same spin density a coupling goes as 1/S. Against measured couplings, HSE06's median error in size was 7% for nuclei other than transition-metal guests' own, which passed our check, and 39% for those, which missed it: d³ and d⁵ ions were too small, and the d⁷ and d⁸ ions of Co, Ni and Cu too large."], "members": [{"member": "Ag_Ga, S = 1/2", "note": "In PBEsol this coupling differs between the one k-point and a mesh by 19% of the larger.", "HSE06": 478.0, "DD-PBE0": 393.0, "r²SCAN": 442.0, "PBEsol": 323.0}, {"member": "As_Ga, S = 1/2", "note": "its own record has a further note. Another structure, with the spin shared otherwise, is about as low in HSE06.", "HSE06": 193.0, "DD-PBE0": 162.0, "r²SCAN": 192.0, "PBEsol": 138.0}, {"member": "Au_Ga, S = 1/2", "note": "In PBEsol this coupling differs between the one k-point and a mesh by 15% of the larger."}, {"member": "Co_Ga, S = 3/2", "HSE06": 45.0, "DD-PBE0": 54.9, "r²SCAN": 59.3, "PBEsol": 61.9}, {"member": "Cr_Ga, S = 2", "note": "In PBEsol this coupling differs between the one k-point and a mesh by 13% of the larger.", "HSE06": -53.7, "DD-PBE0": -50.4, "r²SCAN": -59.7, "PBEsol": -49.1}, {"member": "Cu_Ga, S = 1/2", "note": "the PAW file's error in its metal's a is large. In PBEsol this coupling differs between the one k-point and a mesh by 20% of the larger.", "HSE06": 425.0, "DD-PBE0": 350.0, "r²SCAN": 372.0, "PBEsol": 285.0}, {"member": "Hf_Ga, S = 1", "note": "averaged over more symmetry than its spin has in this cell", "HSE06": -48.3, "DD-PBE0": -39.7, "r²SCAN": -42.2, "PBEsol": -30.2}, {"member": "Ir_Ga, S = 3/2", "note": "another state is close; the PAW file's error in its metal's a is large", "HSE06": 81.1, "DD-PBE0": 78.6, "r²SCAN": 86.1, "PBEsol": 77.4}, {"member": "Li_Ga, S = 1/2", "note": "In PBEsol this coupling differs between the one k-point and a mesh by 18% of the larger.", "HSE06": 473.0, "DD-PBE0": 355.0, "r²SCAN": 417.0, "PBEsol": 275.0}, {"member": "Mn_Ga, S = 5/2", "HSE06": 5.03, "DD-PBE0": 6.27, "r²SCAN": 6.72, "PBEsol": 8.08}, {"member": "Nb_Ga, S = 1/2", "note": "another state is close; the PAW file's error in its metal's a is large", "HSE06": -61.8, "DD-PBE0": -54.3, "r²SCAN": -54.7, "PBEsol": -48.8}, {"member": "Ni_Ga, S = 1", "note": "the PAW file's error in its metal's a is large", "HSE06": 124.0, "DD-PBE0": 141.0, "r²SCAN": 144.0, "PBEsol": 144.0}, {"member": "Os_Ga, S = 1", "note": "another state is close; the PAW file's error in its metal's a is large", "HSE06": 49.6, "DD-PBE0": 53.3, "r²SCAN": 56.2, "PBEsol": 59.6}, {"member": "P_Ga, S = 1/2", "HSE06": 2196.0, "DD-PBE0": 1976.0, "r²SCAN": 2055.0, "PBEsol": 1692.0}, {"member": "Pd_Ga, S = 1", "note": "another state is close; averaged over more symmetry than its spin has in this cell; its own record has a further note. The energy changes little in HSE06 as the spin is shared otherwise among its atoms, so a real centre may share it otherwise, or show an average.", "HSE06": 275.0, "DD-PBE0": 249.0, "r²SCAN": 271.0, "PBEsol": 224.0}, {"member": "Re_Ga, S = 1/2", "HSE06": 106.0, "DD-PBE0": 116.0, "r²SCAN": 120.0}, {"member": "Rh_Ga, S = 3/2", "HSE06": 110.0, "DD-PBE0": 104.0, "r²SCAN": 116.0, "PBEsol": 99.8}, {"member": "Ru_Ga, S = 1", "note": "another state is close", "HSE06": 70.6, "DD-PBE0": 73.9, "r²SCAN": 78.1, "PBEsol": 75.6}, {"member": "Sb_Ga, S = 1/2", "HSE06": 654.0, "DD-PBE0": 601.0, "r²SCAN": 650.0, "PBEsol": 500.0}, {"member": "Ta_Ga, S = 1/2", "note": "another state is close; the PAW file's error in its metal's a is large", "HSE06": -63.9, "DD-PBE0": -53.9, "r²SCAN": -56.7}, {"member": "Tc_Ga, S = 1/2", "note": "In PBEsol this coupling differs between the one k-point and a mesh by 10% of the larger.", "HSE06": 85.7, "DD-PBE0": 96.5, "r²SCAN": 102.0, "PBEsol": 112.0}, {"member": "Ti_Ga, S = 1", "note": "the PAW file's error in its metal's a is large", "HSE06": -50.2, "DD-PBE0": -46.9, "r²SCAN": -50.5, "PBEsol": -44.5}, {"member": "V_Ga, S = 3/2", "HSE06": -53.8, "DD-PBE0": -51.9, "r²SCAN": -54.0, "PBEsol": -52.5}, {"member": "Zr_Ga, S = 1", "note": "a small coupling of Zr is rough; the PAW file's error in its metal's a is large", "HSE06": -49.7, "DD-PBE0": -42.7, "r²SCAN": -44.0, "PBEsol": -34.9}, {"member": "v_Ga, S = 1", "note": "averaged over more symmetry than its spin has in this cell; its own record has a further note. The energy changes little in HSE06 as the spin is shared otherwise among its atoms, so a real centre may share it otherwise, or show an average.", "HSE06": 430.0, "DD-PBE0": 372.0, "r²SCAN": 434.0, "PBEsol": 321.0}]}]}